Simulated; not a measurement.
{"series": "Adsorption of Cl2 on rutile SnO₂(110)", "what_changes": "how the surface is ended", "about": "These values are gathered from the members' own records, and the series may have further members that aren't given here. A pair of members is compared in the methods that have both. The methods disagree on it if two put it in opposite orders, each by more than any stated margin, and it's otherwise too close to tell if one is within that margin. Signs are counted likewise. A percentage is null where the mean size is within the margin. Agreement between methods doesn't show that they're right.", "quantities": [{"quantity": "adsorption energy, in eV", "methods_and_checks": ["Plane-wave PAW DFT, with one adsorbate in a periodic slab's cell. A learned potential proposed the poses, r²SCAN+rVV10 relaxed the best, and the other functionals took its lowest structure, which they relaxed again on metals and left as it was elsewhere, so another form may be lower in them. Each value is for the lowest structure found in which the adsorbate stays whole, counted from the clean slab and the free adsorbate, and is negative for binding. A member that reacted in every start, or in effect in its lowest structure, is missing. Reactions weren't searched for and no barrier was calculated, so a member with no remark on a lower product may be only metastable too. Members can also differ in their cell, as each one's coverage shows, and unlike surfaces in their slab's thickness and in how fully they're ended."], "members": [{"member": "bare rutile SnO₂(110)", "note": "0.8 per nm²; Cl bonded to the surface's Sn at 2.73 Å; the search also met a lower product of a reaction, at -1.44 eV in r²SCAN+rVV10; its class is unchecked against measurements", "r²SCAN+rVV10": -0.87, "rev-vdW-DF2": -0.76, "RPBE-D3": -0.62, "HSE06-D3": -0.72, "ωB97M-V": -0.63}, {"member": "fluorinated rutile SnO₂(110), with 4.7 terminal F and 4.7 bridging F per nm²", "note": "0.8 per nm²; no bond to the surface; its class is unchecked against measurements; its own record has a doubt", "r²SCAN+rVV10": -0.35, "rev-vdW-DF2": -0.27, "RPBE-D3": -0.24, "HSE06-D3": -0.34}, {"member": "hydroxylated rutile SnO₂(110), with 4.7 terminal OH and 4.7 bridging OH per nm²", "note": "0.8 per nm²; hydrogen-bonded; its class is unchecked against measurements", "r²SCAN+rVV10": -0.42, "rev-vdW-DF2": -0.37, "RPBE-D3": -0.33, "HSE06-D3": -0.38, "ωB97M-V": -0.31}], "agreement": {"margin": 0.05, "all methods": {"on_each_member's_sign": {"agree": 3, "disagree": 0}, "on_each_pair's_order": {"agree": 2, "disagree": 0, "too_close_to_tell": 1}}, "rev-vdW-DF2 against r²SCAN+rVV10": {"on_each_member's_sign": {"agree": 3, "disagree": 0}, "on_each_pair's_order": {"agree": 3, "disagree": 0}, "mean_difference": 0.08, "mean_absolute_difference_as_percent_of_the_mean_size": 14.6, "mean_absolute_difference_in_changes_between_members_as_percent_of_their_mean_size": 11.5}, "RPBE-D3 against r²SCAN+rVV10": {"on_each_member's_sign": {"agree": 3, "disagree": 0}, "on_each_pair's_order": {"agree": 3, "disagree": 0}, "mean_difference": 0.15, "mean_absolute_difference_as_percent_of_the_mean_size": 27.4, "mean_absolute_difference_in_changes_between_members_as_percent_of_their_mean_size": 30.8}, "HSE06-D3 against r²SCAN+rVV10": {"on_each_member's_sign": {"agree": 3, "disagree": 0}, "on_each_pair's_order": {"agree": 2, "disagree": 0, "too_close_to_tell": 1}, "mean_difference": 0.0667, "mean_absolute_difference_as_percent_of_the_mean_size": 12.2, "mean_absolute_difference_in_changes_between_members_as_percent_of_their_mean_size": 26.9}, "ωB97M-V against r²SCAN+rVV10": {"on_each_member's_sign": {"agree": 2, "disagree": 0}, "on_each_pair's_order": {"agree": 1, "disagree": 0}, "mean_difference": 0.175, "mean_absolute_difference_as_percent_of_the_mean_size": 27.1, "mean_absolute_difference_in_changes_between_members_as_percent_of_their_mean_size": 28.9}}}]}